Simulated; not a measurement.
{"formula": "LiBa3RhO6", "space_group": "C2/c", "property": "magnetic ground state among collinear orders", "method": {"name": "r²SCAN", "program": "dft", "known_error": "On insulators without a U in our tests, it told rightly whether a magnet has a net moment or is an antiferromagnet in 124 of 135, missed measured ordered moments by 0.4 μB on average, and gave an order to 9 of 22 that really have none. Its competing phases and elements may have used any of our builds. Put on one zero, their energies agreed within 0.13 meV per atom in nine of ten, but about one magnetic run in fifty ended in another state."}, "notes": ["The moments are spins alone, and a site's is that within a sphere whose radius is about 0.4 of its atom's shortest bond. That holds only a third to three quarters of a 4d or 5d ion's spin.", "A label such as O2 counts that element's sites, in the structure's order."], "caution": "Some of these results are doubtful; see the notes after them.", "values": {"magnetic_order": "ferromagnetic", "kind_of_order_is_decided_in_this_method": false, "net_moment_μB_per_formula_unit": 2.0, "magnetisation_T": 0.14, "site_moments_μB": {"Rh": 0.92, "O2": 0.07, "O3": 0.07, "O1": 0.22}, "list_of_orders_from_another_structure_or_filling": [{"order": "parallel spins", "energy_meV_per_magnetic_atom": 0}, {"order": "spins opposed in half of the Rh–Rh pairs at 5.70 Å, 1/6 at 6.15 Å and 1/3 at 6.98 Å", "energy_meV_per_magnetic_atom": 9.2}, {"order": "spins opposed in none of the Rh–Rh pairs at 5.70 Å, 2/3 at 6.15 Å and 2/3 at 6.98 Å", "energy_meV_per_magnetic_atom": 10.1}, {"order": "spins opposed in half of the Rh–Rh pairs at 5.70 Å, half at 6.15 Å and 1/3 at 6.98 Å", "energy_meV_per_magnetic_atom": 20}, {"order": "spins opposed in all of the Rh–Rh pairs at 5.70 Å, 1/3 at 6.15 Å and 2/3 at 6.98 Å", "energy_meV_per_magnetic_atom": 22}]}, "structure": {"cell": {"a": 9.48, "b": 10.123, "c": 7.079, "beta": 93.71}, "sites": [["Li", "4e", 0, 0.7376, 0.25], ["Ba", "4e", 0, 0.3925, 0.25], ["Ba", "8f", 0.1841, 0.0714, 0.3952], ["Rh", "4c", 0.25, 0.25, 0], ["O", "8f", 0.0794, 0.1584, 0.0552], ["O", "8f", 0.1313, 0.4054, 0.9118], ["O", "8f", 0.2207, 0.1842, 0.7305]], "relaxed_in": "r²SCAN", "starting_structure": "a guess, made by putting other elements into another crystal's structure, and relaxing or resizing it with learned potentials"}, "ground_state": {"method": "r²SCAN", "program": "dft", "energy_above_hull_meV_per_atom": 0}, "notes_on_the_results": {"notes": ["By their coarse meshes of k-points, the list's energies can be several meV off.", "The runs in the list of orders had another structure, spin state or filling of the orbitals than the ground state, so their energies don't measure the coupling of its spins.", "The crystal's relaxation began in space group R-3c with 22 atoms in the primitive cell, and didn't keep that symmetry.", "The magnetic order is undecided, since the lowest states are too close to rank with confidence. One of them has opposed spins and no net moment, and the values are for another.", "This is the lowest state found from ten collinear starts. The list's distances and energies, per Rh, are from rougher runs with fewer k-points, on the structure to which parallel spins first relaxed. With the two compared states relaxed and with the full k-points, the best other state (spins opposed in none of the pairs at 5.70 Å, 2/3 at 6.15 Å and 2/3 at 6.98 Å) lies 0.1 meV per Rh higher. The list leaves out further states, from +48 up.", "Parallel spins gain 39 meV per Rh on leaving the crystal's symmetry, under which the electrons share a degenerate level's orbitals equally. That comes from filling some of those orbitals rather than others, together with the distortion, and mostly from the filling if the atoms hardly move.", "Without a U, the gap in r²SCAN of a compound with moments on an open d shell can be several times too narrow.", "The ground state leaves out spin–orbit coupling, which is strong on Rh, and can change or remove the moments, and with them the order and any gap."]}}